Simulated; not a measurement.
{"property": "nucleation of a metal on a surface: a small cluster, flat against heaped", "metal": "Al", "atoms": 3, "substrate": "Cu(111)", "series": ["Al clusters on Cu(111), by the number of atoms", "Clusters of 3 atoms on Cu(111), by the metal", "Clusters of 3 Al atoms, by the substrate"], "slab": "The slab was cut from the bulk crystal, and its lowest 32 atoms are held. Its cell has 64 atoms.", "method": "Plane-wave PAW DFT, with a dipole correction, a 3×3 k-mesh and 0.15 eV of Gaussian smearing, from which the energies are extrapolated to none. r²SCAN+rVV10 (cutoff 450 eV) chose the structures. RPBE (420 eV) and PBEsol (420 eV) relaxed those again wherever they give a value, with no wider search. Each of these has its own lattice constant. In the DFT code each final energy had a search for lower electronic states with collinear spins, which doesn't try every magnetic order. There is no spin–orbit, zero-point or thermal term, and no vibrations were calculated. The free atom is in each method's lowest state, which needn't be the real atom's.", "search": "The learned potentials PET-MAD-S v1.6.0 and PET-OMat-S v1.0.0 (with D3) relaxed 200 random, grown and altered starts, and any that split or came within 4.3 Å of its periodic image was dropped. r²SCAN+rVV10 at 450 eV on a 2×2 k-mesh shifted off Γ began to relax 8 of their low structures, and went on with 3, of which 2 had the full settings. A potential also chose some of the relaxations' steps, but every structure here ends on DFT's own forces (at most 0.06 eV/Å, or 0.08 in the other relaxed methods).", "definitions": "A cluster is heaped if an atom sits on top of others, or stands over 1.2 Å above one and clearly further from the slab, so an upright one counts. Any other is called flat, and can be tilted, puckered or even three-dimensional. Either may be a saddle. One under which a bond of the slab has parted counts apart, as reacted. Reactions, alloying and defects weren't searched for. But for their difference, the energies are of the lower of flat and heaped, and a positive binding is a gain.", "known_errors": "This method missed our own marks against measurements. In r²SCAN+rVV10, dimers' binding on metals had a median error of 47% (0.09 eV; always guessing the measured median gives 34%), too strong in 6 of 14, with the right sign in 10 of 11 changes over 0.1 eV. Lone atoms' binding, nearly all on metals, had a median error of 26% (0.53 eV; always guessing the measured median gives 15%), too strong in 21 of 26, with the right sign in 48 of 62 changes over 0.1 eV. Whether the flat cluster of six is the lower gave the observed wetting in 50 of 59 pairs, and wrongly said 'wets' in 9 and 'does not wet' in 0, while guessing that metals alone are wetted gets 50. No nitride, silica or passivated face was among these. A search of twice the effort from another seed, on 25 random pairs of this sort, ended over 0.1 eV lower for 8 of 129 structures and as much higher for 1 (by at most 1.2 eV, or 11% of that one's binding against free atoms). It found 6 forms that the first hadn't, and missed 3. With a denser mesh (and a metal one layer thicker) or a wider sheet, the binding per atom of 12 clusters of four against free atoms moved by at most 0.09 eV (2%). Heaped less flat moved by at most 0.11 eV (10% of its mean size), but for one case whose new search missed the lowest heap, by 2.0 eV.", "energies_eV": {"binding per atom, against lone adatoms": {"r²SCAN+rVV10": 0.27, "RPBE": 0.27, "PBEsol": 0.27}, "binding of the last atom, against a lone adatom": {"r²SCAN+rVV10": 0.51, "RPBE": 0.48, "PBEsol": 0.49}, "energy per atom over the bulk metal": {"r²SCAN+rVV10": 0.13, "RPBE": 0.25, "PBEsol": 0.16}, "binding per atom, against free atoms": {"r²SCAN+rVV10": 3.6, "RPBE": 2.9, "PBEsol": 3.65}}, "agreement_on_the_sign": {"binding per atom, against lone adatoms": "all 3 methods agree"}, "forms_not_found": {"heaped": "The potentials' search gave no heaped structure, so DFT tried none."}, "structures_in_r²SCAN+rVV10": {"surface_cell_ang": [[10.07, 0.0], [5.04, 8.72]], "flat": {"shape": "planar", "raised_atoms": 0, "distances_between_neighbours_ang": [2.69, 2.69, 2.69], "each_atom's_nearest_in_the_slab_ang": ["Cu 2.40, Cu 2.49, Cu 2.49", "Cu 2.39, Cu 2.49, Cu 2.50", "Cu 2.39, Cu 2.49, Cu 2.50"], "heights_over_the_clean_slab's_highest_atom_but_H_ang": [1.95, 1.95, 1.95], "largest_move_of_a_slab_atom_but_H_ang": 0.05, "bader_charge_e": 2.17, "atoms'_Hirshfeld_moments_muB": [0.0, 0.0, 0.0], "moment_of_the_cell_muB": 0.0, "work_function_eV": 4.35, "binding_within_the_cluster_lifted_off_and_frozen_eV": 4.05, "binding_of_that_frozen_cluster_to_the_slab_eV": 6.77, "distance_to_its_periodic_image_ang": 7.4, "atoms_from_its_middle_ang": ["Al -1.35 -0.78 0.00", "Al 1.35 -0.78 0.00", "Al 0.00 1.55 0.00"], "nearest_slab_atoms_ang": ["Cu 2.56 -1.48 -1.94", "Cu 0.00 2.95 -1.94", "Cu -2.56 -1.48 -1.94", "Cu 0.00 -1.49 -1.97", "Cu 1.29 0.75 -1.97", "Cu -1.29 0.75 -1.97"]}}, "lone_adatom": {"binding_against_the_free_atom_eV": {"r²SCAN+rVV10": 3.33, "RPBE": 2.64, "PBEsol": 3.39}, "in_r²SCAN+rVV10": {"each_atom's_nearest_in_the_slab_ang": ["Cu 2.41, Cu 2.41, Cu 2.41"], "heights_over_the_clean_slab's_highest_atom_but_H_ang": [1.87], "largest_move_of_a_slab_atom_but_H_ang": 0.05, "bader_charge_e": 0.88, "atoms'_Hirshfeld_moments_muB": [0.0], "moment_of_the_cell_muB": 0.0, "work_function_eV": 4.56}}, "free_atom's_unpaired_electrons": {"r²SCAN+rVV10": 1.0, "RPBE": 1.0, "PBEsol": 1.0}, "bulk_metal_cohesive_energy_eV": {"r²SCAN+rVV10": 3.74, "RPBE": 3.16, "PBEsol": 3.81}, "clean_slab_in_r²SCAN+rVV10": {"work_function_eV": 4.93}, "other_runs": "Those of the lone adatom, the clean slab and the other references are in this pair's record of two atoms, and each smaller cluster's in its own.", "run_times": ["search for a cluster's structures on the learned potential PET-MAD-S v1.6.0 (67 atoms): 207 s on 8 vCPUs (AMD EPYC).", "search for a cluster's structures on the learned potential PET-OMat-S v1.0.0 (67 atoms): 208 s on 8 vCPUs (AMD EPYC).", "r²SCAN+rVV10 points of a first look at a cluster (first steps chosen on PET-MAD-S v1.6.0, corrected to them), in the DFT code, 4 runs (67 atoms): 59 to 144 s each on 8 vCPUs (AMD EPYC, Intel Xeon).", "r²SCAN+rVV10 points of a first look at a cluster (first steps chosen on PET-OMat-S v1.0.0, corrected to them), in the DFT code, 4 runs (67 atoms): 86 to 118 s each on 8 vCPUs (AMD EPYC, Intel Xeon).", "r²SCAN+rVV10 points that relax a cluster, with the search for lower states (first steps chosen on PET-OMat-S v1.0.0, corrected to them), in the DFT code, 2 runs (67 atoms): 423 to 581 s each on 16 vCPUs (AMD EPYC).", "RPBE points that relax a cluster, with the search for lower states (first steps chosen on PET-OMat-S v1.0.0, corrected to them), in the DFT code (67 atoms): 215 s on 16 vCPUs (AMD EPYC).", "PBEsol points that relax a cluster, with the search for lower states (first steps chosen on PET-OMat-S v1.0.0, corrected to them), in the DFT code (67 atoms): 179 s on 16 vCPUs (AMD EPYC).", "r²SCAN+rVV10 single points of a cluster lifted off its slab, with the search for lower states, in the DFT code (3 atoms): 106 s on 8 vCPUs (Intel Xeon)."]}